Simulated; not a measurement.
{"material": "F-43m InSb(110) on Pnma MoO₃(100)", "family": "junctions of semiconductors and insulators", "design": {"substrate": "MoO3", "film": "InSb", "fit": 1}, "method": "One abrupt interface between two stoichiometric slabs in vacuum, at 0 K, with the film strained to the substrate. Indices are on the axes of each space group's standard setting. Each crystal was relaxed beforehand in r²SCAN+rVV10 in VASP. The learned potential PET-MAD ranked its faces and endings, and with D3 chose the arrangement, and but for magnetic metals and some other magnets set the film's thinning and inner displacements and each slab's far face, which DFT holds as they are. r²SCAN+rVV10 in our DFT code (PAW, 480 eV, dipole correction) relaxed up to 6 Å on each side of the interface, and the same atoms of each slab alone, for up to three pairs of endings. The values are those of the pair with the highest work of separation less the cost of its two cuts, which is the potential's. Band edges are those of the unstrained bulk crystals in HSE06, plus any spin–orbit shift, lined up by the atoms' potentials in each slab's middle, and followed to the interface along any field there. The spin–orbit shifts of InSb are HSE06's own, on that build. They're how far the whole zone's edges move, against the mean potential, when the coupling is turned on. The spin–orbit shifts of MoO₃ are from r²SCAN in VASP.", "check_against_measurements": {"summary": "The valence offsets were compared with published measurements on 103 pairs, whatever face was measured, and the conduction offsets on 40, many of them derived from measured gaps. They were 0.91 and 0.93 eV off (root mean square). Half of the valence offsets were within 0.38 eV, but 19 missed by over 1 eV, and the worst by 3.9 eV. Sorted afterwards, those with a face that is said to be made neutral by a partly filled plane, or with a warning of a field, did no better than predicting no change, and those with a gap of over 6 eV were about 1.2 eV off. The work and the dipole are unchecked. About a fifth of the library was added after this comparison: most of its magnets, ordered alloys and semimetals, every crystal of over 24 atoms, and those with Pr, Nd or a noble gas.", "properties": {"valence offset": {"bar": "missed, with a mean error in a change of 0.92 eV, against a bar of 0.35 and 1.76 for predicting no change", "least_change_taken_as_resolved": "0.95 eV"}, "conduction offset": {"bar": "missed, with a mean error in a change of 0.70 eV, against a bar of 0.35 and 1.42 for predicting no change", "least_change_taken_as_resolved": "0.95 eV"}}}, "known_limit": "Our DFT code often warns that a k-mesh, which is shifted off Γ, lacks the crystal's symmetry. For 107 bulk crystals with that warning, the HSE06 gaps were within 0.1 eV of VASP's. Its effect on the slabs is untested.", "warnings": ["Nothing tests how far the two crystals would react in time, or whether this interface could be grown. Other faces, endings or oxygen contents can give very different values."], "caution": "Some of these results are doubtful; see the notes after them.", "substrate": {"formula": "MoO3", "space_group": "Pnma", "lattice_lengths_A": [13.616, 3.687, 3.901], "face": "(100)", "cells_in_the_ending": 1, "outer_planes_before_relaxing": "O, MoO at 1.8 Å, O at 2.2 Å", "on_the_relaxed_bare_face": "each element's outermost atom lies at a depth of 0.0 Å for O and 1.7 Å for Mo", "hse06_gap_eV": 3.2, "r2scan_rvv10_gap_without_spin_orbit_coupling_eV": 2.25, "spin_orbit_coupling_included": true, "bare_ionisation_energy_eV": 9.57, "bare_electron_affinity_eV": 6.37}, "film": {"formula": "InSb", "space_group": "F-43m", "lattice_lengths_A": [6.528, 6.528, 6.528], "face": "(110)", "cells_in_the_ending": 1, "outer_planes_before_relaxing": "InSb, InSb at 2.3 Å", "on_the_relaxed_bare_face": "each element's outermost atom lies at a depth of 0.0 Å for Sb and 0.8 Å for In", "note": "The lattice lengths are the unstrained crystal's, and the bare levels the strained film's.", "hse06_gap_eV": 0.06, "r2scan_rvv10_gap_without_spin_orbit_coupling_eV": 0.09, "spin_orbit_coupling_included": true, "bare_ionisation_energy_eV": 4.49, "bare_electron_affinity_eV": 4.42}, "fit": "3 cells of InSb(110) on 6 of MoO₃(100), with [1-1-2] along [001], in 86.3 Å² and 204 atoms; the film is strained by −2.2% and −2.4% in the plane and +1.9% along its normal", "values": {"valence_offset_eV": 2.99, "conduction_offset_eV": -0.15, "work_of_separation_J_per_m2": 0.26, "shortest_distance_across_A": 2.06, "interface_dipole_eV": -2.09, "alignment": "between types I and II, as the two conduction edges are nearly level"}, "standard_errors": {}, "definitions": {"valence_offset_eV": "The film's valence edge less the substrate's.", "conduction_offset_eV": "The film's conduction edge less the substrate's.", "work_of_separation_J_per_m2": "The energy to part the interface into two relaxed slabs, with the film still strained.", "shortest_distance_across_A": "The shortest distance between an atom of the substrate and one of the film.", "interface_dipole_eV": "How far joining raises the film's levels against the substrate's, from where a common vacuum level puts them."}, "search": ["the learned potential PET-MAD, with D3's dispersion, relaxed 32 placings, and has a work of separation of 0.34 J/m² for this one", "MoO₃ ends, before relaxing and in one cell of its face, in O, MoO at 1.8 Å, O at 2.2 Å", "InSb ends, before relaxing and in one cell of its face, in InSb, InSb at 2.3 Å"], "other_endings": [], "bonding": "shortest distance across 2.06 Å (Sb–O, the film's atom first); contacts within 1.17 times their covalent radii and 0.7 Å of both atoms' shortest: Sb–O 1.2 per nm² at 2.06 Å, In–O 3.5 per nm² at 2.23–2.40 Å", "structure": {"cell_A": [[0.0, 7.803, 0.0], [-11.061, 0.0, 0.0], [0.0, 0.0, 57.6]], "symbols": "O Mo O O O O Mo O O Mo O O O O Mo O O Mo O O O O Mo O O Mo O O O O Mo O O Mo O O O O Mo O O Mo O O O O Mo O O Mo O O O O Mo O O Mo O O O O Mo O O Mo O O O O Mo O O Mo O O O O Mo O O Mo O O O O Mo O O Mo O O O O Mo O O Mo O O O O Mo O O Mo O O O O Mo O O Mo O O O O Mo O O Mo O O O O Mo O O Mo O O O O Mo O O Mo O O O O Mo O In Sb In Sb In Sb In Sb In Sb In Sb In Sb In Sb In Sb In Sb In Sb In Sb In Sb In Sb In Sb In Sb In Sb In Sb In Sb In Sb In Sb In Sb In Sb In Sb In Sb In Sb In Sb In Sb In Sb In Sb", "substrate_atoms": 144, "positions_from_the_learned_potential_A": [[-6.45, 0.11, 7.25], [-6.45, 0.28, 8.91], [-6.46, 2.02, 9.13], [-4.61, 7.79, 9.45], [-6.46, 3.9, 11.29], [-4.61, 1.88, 11.59], [-4.61, 3.61, 11.82], [-4.61, 3.77, 13.48], [-6.45, 1.82, 14.08], [-6.45, 1.65, 15.74], [-6.45, 3.82, 15.96], [-4.61, 1.95, 16.27], [-6.45, 1.95, 18.09], [-4.61, 0.08, 18.4], [-4.61, 2.25, 18.62], [-4.61, 2.08, 20.29], [-6.45, 0.13, 20.88], [-6.45, 0.29, 22.54], [-6.46, 2.04, 22.78], [-4.61, 7.75, 23.08], [-6.45, 3.98, 24.93], [-4.62, 1.87, 24.87], [-4.62, 3.54, 25.32], [-4.69, 3.28, 27.03], [-6.45, 4.01, 7.25], [-6.45, 4.18, 8.91], [-6.46, 5.92, 9.13], [-4.61, 3.89, 9.45], [-6.46, 0.0, 11.29], [-4.61, 5.78, 11.59], [-4.61, 7.51, 11.82], [-4.61, 7.67, 13.48], [-6.45, 5.72, 14.08], [-6.45, 5.55, 15.74], [-6.45, 7.72, 15.96], [-4.61, 5.85, 16.27], [-6.45, 5.85, 18.09], [-4.61, 3.98, 18.4], [-4.61, 6.15, 18.62], [-4.61, 5.99, 20.29], [-6.45, 4.04, 20.88], [-6.47, 4.21, 22.54], [-6.49, 5.95, 22.77], [-4.61, 3.99, 23.11], [-6.44, 7.79, 24.9], [-4.59, 5.79, 25.51], [-4.58, 7.55, 25.35], [-4.52, 0.25, 26.97], [-2.77, 0.11, 7.25], [-2.77, 0.28, 8.91], [-2.77, 2.02, 9.13], [-0.93, 7.79, 9.45], [-2.77, 3.9, 11.29], [-0.93, 1.88, 11.59], [-0.92, 3.61, 11.82], [-0.92, 3.77, 13.48], [-2.77, 1.82, 14.08], [-2.77, 1.65, 15.74], [-2.77, 3.82, 15.96], [-0.92, 1.95, 16.27], [-2.77, 1.95, 18.09], [-0.92, 0.08, 18.4], [-0.92, 2.25, 18.62], [-0.92, 2.08, 20.29], [-2.77, 0.13, 20.88], [-2.76, 0.3, 22.53], [-2.78, 2.04, 22.77], [-0.9, 0.05, 23.15], [-2.79, 3.91, 24.95], [-0.94, 1.9, 25.43], [-0.92, 3.64, 25.35], [-0.97, 3.97, 27.16], [-2.77, 4.01, 7.25], [-2.77, 4.18, 8.91], [-2.77, 5.92, 9.13], [-0.93, 3.89, 9.45], [-2.77, 0.0, 11.29], [-0.93, 5.78, 11.59], [-0.92, 7.51, 11.82], [-0.92, 7.67, 13.48], [-2.77, 5.72, 14.08], [-2.77, 5.55, 15.74], [-2.77, 7.72, 15.96], [-0.92, 5.85, 16.27], [-2.77, 5.85, 18.09], [-0.92, 3.98, 18.4], [-0.92, 6.15, 18.62], [-0.92, 5.99, 20.29], [-2.77, 4.04, 20.88], [-2.76, 4.19, 22.54], [-2.7, 5.93, 22.78], [-0.91, 3.86, 23.2], [-2.74, 7.79, 24.83], [-0.9, 5.76, 25.14], [-0.93, 7.48, 25.36], [-1.08, 7.51, 27.11], [-10.14, 0.11, 7.25], [-10.14, 0.28, 8.91], [-10.14, 2.02, 9.13], [-8.3, 7.79, 9.45], [-10.14, 3.9, 11.29], [-8.3, 1.88, 11.59], [-8.3, 3.61, 11.82], [-8.3, 3.77, 13.48], [-10.14, 1.82, 14.08], [-10.14, 1.65, 15.74], [-10.14, 3.82, 15.96], [-8.3, 1.95, 16.27], [-10.14, 1.95, 18.09], [-8.3, 0.08, 18.4], [-8.3, 2.25, 18.62], [-8.3, 2.08, 20.29], [-10.14, 0.13, 20.88], [-10.14, 0.29, 22.54], [-10.11, 2.04, 22.79], [-8.31, 0.01, 23.21], [-10.12, 3.92, 25.01], [-8.26, 1.97, 25.22], [-8.28, 3.7, 25.44], [-8.22, 3.84, 27.21], [-10.14, 4.01, 7.25], [-10.14, 4.18, 8.91], [-10.14, 5.92, 9.13], [-8.3, 3.89, 9.45], [-10.14, 0.0, 11.29], [-8.3, 5.78, 11.59], [-8.3, 7.51, 11.82], [-8.3, 7.67, 13.48], [-10.14, 5.72, 14.08], [-10.14, 5.55, 15.74], [-10.14, 7.72, 15.96], [-8.3, 5.85, 16.27], [-10.14, 5.85, 18.09], [-8.3, 3.98, 18.4], [-8.3, 6.15, 18.62], [-8.3, 5.99, 20.29], [-10.14, 4.04, 20.88], [-10.13, 4.19, 22.54], [-10.16, 5.93, 22.79], [-8.31, 3.95, 23.18], [-10.17, 0.04, 25.0], [-8.31, 5.88, 25.45], [-8.28, 7.63, 25.35], [-8.26, 0.26, 27.13], [-0.3, 4.53, 49.51], [-8.71, 4.37, 50.35], [-0.61, 0.17, 47.78], [-1.49, 2.83, 47.67], [-0.57, 4.13, 45.36], [-8.84, 4.17, 45.36], [-0.57, 0.23, 43.01], [-1.47, 2.87, 43.01], [-0.57, 4.13, 40.65], [-8.84, 4.17, 40.65], [-0.57, 0.23, 38.3], [-1.47, 2.87, 38.3], [-0.57, 4.13, 35.95], [-8.84, 4.17, 35.95], [-0.57, 0.23, 33.6], [-1.47, 2.87, 33.6], [-0.58, 4.19, 31.25], [-8.86, 4.02, 31.3], [-0.54, 0.37, 29.05], [-1.53, 2.98, 28.88], [-3.99, 7.13, 49.51], [-1.34, 6.97, 50.35], [-4.29, 2.78, 47.78], [-5.18, 5.43, 47.67], [-4.26, 6.73, 45.36], [-1.47, 6.77, 45.36], [-4.26, 2.83, 43.01], [-5.16, 5.47, 43.01], [-4.26, 6.73, 40.65], [-1.47, 6.77, 40.65], [-4.26, 2.83, 38.3], [-5.16, 5.47, 38.3], [-4.26, 6.73, 35.95], [-1.47, 6.77, 35.95], [-4.26, 2.83, 33.6], [-5.16, 5.47, 33.6], [-4.38, 6.71, 31.24], [-1.56, 6.8, 31.28], [-4.32, 3.35, 29.2], [-5.02, 5.95, 28.67], [-7.67, 1.93, 49.51], [-5.02, 1.77, 50.35], [-7.98, 5.38, 47.78], [-8.86, 0.23, 47.67], [-7.95, 1.53, 45.36], [-5.16, 1.57, 45.36], [-7.95, 5.43, 43.01], [-8.84, 0.27, 43.01], [-7.95, 1.53, 40.65], [-5.16, 1.57, 40.65], [-7.95, 5.43, 38.3], [-8.84, 0.27, 38.3], [-7.95, 1.53, 35.95], [-5.16, 1.57, 35.95], [-7.95, 5.43, 33.6], [-8.84, 0.27, 33.6], [-7.92, 1.39, 31.18], [-5.14, 1.6, 31.25], [-7.61, 4.97, 28.99], [-8.86, 7.57, 29.0]], "relaxed_positions_A": [[-6.45, 0.11, 7.25], [-6.45, 0.28, 8.91], [-6.46, 2.02, 9.13], [-4.61, 7.79, 9.45], [-6.46, 3.9, 11.29], [-4.61, 1.88, 11.59], [-4.61, 3.61, 11.82], [-4.61, 3.77, 13.48], [-6.45, 1.82, 14.08], [-6.45, 1.65, 15.74], [-6.45, 3.82, 15.96], [-4.61, 1.95, 16.27], [-6.45, 1.95, 18.09], [-4.61, 0.08, 18.4], [-4.61, 2.25, 18.62], [-4.61, 2.08, 20.29], [-6.45, 0.13, 20.88], [-6.45, 0.3, 22.55], [-6.45, 2.03, 22.76], [-4.62, 7.75, 23.05], [-6.41, 3.92, 24.89], [-4.62, 1.85, 24.9], [-4.6, 3.53, 25.34], [-4.56, 3.24, 27.03], [-6.45, 4.01, 7.25], [-6.45, 4.18, 8.91], [-6.46, 5.92, 9.13], [-4.61, 3.89, 9.45], [-6.46, 0.0, 11.29], [-4.61, 5.78, 11.59], [-4.61, 7.51, 11.82], [-4.61, 7.67, 13.48], [-6.45, 5.72, 14.08], [-6.45, 5.55, 15.74], [-6.45, 7.72, 15.96], [-4.61, 5.85, 16.27], [-6.45, 5.85, 18.09], [-4.61, 3.98, 18.4], [-4.61, 6.15, 18.62], [-4.61, 5.99, 20.29], [-6.45, 4.04, 20.88], [-6.46, 4.22, 22.54], [-6.5, 5.95, 22.75], [-4.62, 3.98, 23.05], [-6.44, 7.74, 24.9], [-4.56, 5.76, 25.51], [-4.61, 7.54, 25.4], [-4.6, 0.19, 27.03], [-2.77, 0.11, 7.25], [-2.77, 0.28, 8.91], [-2.77, 2.02, 9.13], [-0.93, 7.79, 9.45], [-2.77, 3.9, 11.29], [-0.93, 1.88, 11.59], [-0.92, 3.61, 11.82], [-0.92, 3.77, 13.48], [-2.77, 1.82, 14.08], [-2.77, 1.65, 15.74], [-2.77, 3.82, 15.96], [-0.92, 1.95, 16.27], [-2.77, 1.95, 18.09], [-0.92, 0.08, 18.4], [-0.92, 2.25, 18.62], [-0.92, 2.08, 20.29], [-2.77, 0.13, 20.88], [-2.77, 0.32, 22.54], [-2.81, 2.05, 22.73], [-0.91, 0.1, 23.08], [-2.79, 3.87, 24.8], [-0.97, 1.93, 25.53], [-0.91, 3.74, 25.34], [-0.93, 4.25, 26.96], [-2.77, 4.01, 7.25], [-2.77, 4.18, 8.91], [-2.77, 5.92, 9.13], [-0.93, 3.89, 9.45], [-2.77, 0.0, 11.29], [-0.93, 5.78, 11.59], [-0.92, 7.51, 11.82], [-0.92, 7.67, 13.48], [-2.77, 5.72, 14.08], [-2.77, 5.55, 15.74], [-2.77, 7.72, 15.96], [-0.92, 5.85, 16.27], [-2.77, 5.85, 18.09], [-0.92, 3.98, 18.4], [-0.92, 6.15, 18.62], [-0.92, 5.99, 20.29], [-2.77, 4.04, 20.88], [-2.76, 4.22, 22.54], [-2.71, 5.95, 22.74], [-0.9, 3.88, 23.08], [-2.77, 7.79, 24.83], [-0.93, 5.86, 24.98], [-0.93, 7.57, 25.41], [-0.98, 7.36, 27.13], [-10.14, 0.11, 7.25], [-10.14, 0.28, 8.91], [-10.14, 2.02, 9.13], [-8.3, 7.79, 9.45], [-10.14, 3.9, 11.29], [-8.3, 1.88, 11.59], [-8.3, 3.61, 11.82], [-8.3, 3.77, 13.48], [-10.14, 1.82, 14.08], [-10.14, 1.65, 15.74], [-10.14, 3.82, 15.96], [-8.3, 1.95, 16.27], [-10.14, 1.95, 18.09], [-8.3, 0.08, 18.4], [-8.3, 2.25, 18.62], [-8.3, 2.08, 20.29], [-10.14, 0.13, 20.88], [-10.14, 0.32, 22.55], [-10.09, 2.05, 22.75], [-8.3, 0.03, 23.17], [-10.12, 3.85, 24.9], [-8.25, 1.95, 25.32], [-8.28, 3.81, 25.48], [-8.22, 3.87, 27.22], [-10.14, 4.01, 7.25], [-10.14, 4.18, 8.91], [-10.14, 5.92, 9.13], [-8.3, 3.89, 9.45], [-10.14, 0.0, 11.29], [-8.3, 5.78, 11.59], [-8.3, 7.51, 11.82], [-8.3, 7.67, 13.48], [-10.14, 5.72, 14.08], [-10.14, 5.55, 15.74], [-10.14, 7.72, 15.96], [-8.3, 5.85, 16.27], [-10.14, 5.85, 18.09], [-8.3, 3.98, 18.4], [-8.3, 6.15, 18.62], [-8.3, 5.99, 20.29], [-10.14, 4.04, 20.88], [-10.12, 4.21, 22.55], [-10.14, 5.95, 22.76], [-8.29, 3.95, 23.14], [-10.17, 0.04, 24.93], [-8.31, 5.89, 25.41], [-8.3, 7.75, 25.45], [-8.37, 0.11, 27.23], [-0.23, 4.0, 49.64], [-8.65, 3.84, 50.47], [-0.54, -0.35, 47.9], [-1.42, 2.31, 47.79], [-0.51, 3.61, 45.48], [-8.78, 3.65, 45.48], [-0.51, -0.29, 43.13], [-1.4, 2.35, 43.13], [-0.51, 3.61, 40.78], [-8.78, 3.65, 40.78], [-0.51, -0.29, 38.43], [-1.4, 2.35, 38.43], [-0.51, 3.61, 36.07], [-8.78, 3.65, 36.07], [-0.51, -0.29, 33.72], [-1.4, 2.35, 33.72], [-0.54, 3.46, 31.31], [-8.78, 3.62, 31.36], [-0.7, -0.18, 29.32], [-1.16, 2.46, 28.82], [-3.92, 6.61, 49.64], [-1.27, 6.44, 50.47], [-4.23, 2.25, 47.9], [-5.11, 4.91, 47.79], [-4.19, 6.21, 45.48], [-1.4, 6.25, 45.48], [-4.19, 2.31, 43.13], [-5.09, 4.95, 43.13], [-4.19, 6.21, 40.78], [-1.4, 6.25, 40.78], [-4.19, 2.31, 38.43], [-5.09, 4.95, 38.43], [-4.19, 6.21, 36.07], [-1.4, 6.25, 36.07], [-4.19, 2.31, 33.72], [-5.09, 4.95, 33.72], [-4.3, 6.3, 31.43], [-1.48, 6.09, 31.5], [-3.87, 2.88, 29.3], [-4.79, 5.48, 28.85], [-7.61, 1.4, 49.64], [-4.96, 1.24, 50.47], [-7.91, 4.85, 47.9], [-8.8, -0.29, 47.79], [-7.88, 1.01, 45.48], [-5.09, 1.05, 45.48], [-7.88, 4.91, 43.13], [-8.78, -0.25, 43.13], [-7.88, 1.01, 40.78], [-5.09, 1.05, 40.78], [-7.88, 4.91, 38.43], [-8.78, -0.25, 38.43], [-7.88, 1.01, 36.07], [-5.09, 1.05, 36.07], [-7.88, 4.91, 33.72], [-8.78, -0.25, 33.72], [-7.84, 0.98, 31.31], [-5.05, 1.19, 31.29], [-7.44, 4.76, 29.13], [-8.92, 7.19, 29.08]], "largest_force_eV_per_A": 0.078}, "notes_on_the_results": {"warnings": ["Spin–orbit coupling may close or invert InSb's gap, so its edges may be out by a few tenths of an eV.", "The joined cell has next to no gap in r²SCAN, so the offsets depend on how the states there are filled.", "The comparison with measurements had no search of the whole zone, and took every spin–orbit shift from r²SCAN, so it doesn't test how the edges of InSb are found here."]}, "run_times": ["structure search with the learned potential PET-MAD and D3 (204 atoms): 632 s on 16 vCPUs (AMD EPYC).", "r²SCAN+rVV10 potentials and edges of a bulk crystal in our DFT code, 2 runs (2 to 16 atoms): 5 to 6 s each on 16 vCPUs (AMD EPYC).", "HSE06 band edges of a bulk crystal in our DFT code, 2 runs (2 to 16 atoms): 6 to 13 s each on 16 vCPUs (AMD EPYC, Intel Xeon).", "r²SCAN+rVV10 relaxation of a slab in our DFT code, 4 runs (60 to 204 atoms): 58 to 1,986 s each on 16 vCPUs (AMD EPYC).", "r²SCAN+rVV10 single point of a slab in our DFT code, 3 runs (60 to 204 atoms): 49 to 314 s each on 16 vCPUs (AMD EPYC, Intel Xeon).", "HSE06 band edges of MoO₃, at listed points and over the zone, in our DFT code (16 atoms): 18 s on 16 vCPUs (Intel Xeon).", "HSE06 band edges of InSb, at listed points and over the zone, in our DFT code (2 atoms): 8 s on 16 vCPUs (AMD EPYC).", "HSE06 band edges of InSb over the zone, without and with spin–orbit coupling, each started from r²SCAN, in our DFT code (2 atoms): 74 s on 16 vCPUs (Intel Xeon)."]}